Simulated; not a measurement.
{"series": "Ag as a solute at steps", "what_changes": "the surface and its step", "about": "These values are gathered from the members' own records, and the series may have further members that aren't given here. A pair of members is compared in the methods that have both. The methods disagree on it if two put it in opposite orders, each by more than any stated margin, and it's otherwise too close to tell if one is within that margin. Signs are counted likewise. A percentage is null where the mean size is within the margin. Agreement between methods doesn't show that they're right.", "quantities": [{"quantity": "the binding to the step, in eV", "methods_and_checks": [{"for": ["the A step (close-packed, with a square microfacet) on Cu(111)", "the A step (close-packed, with a square microfacet) on Ni(111)", "the A step (close-packed, with a square microfacet) on Ru(0001)", "the B step (close-packed, with a triangular microfacet) on Cu(111)", "the B step (close-packed, with a triangular microfacet) on Ir(111)", "the B step (close-packed, with a triangular microfacet) on Ni(111)", "the B step (close-packed, with a triangular microfacet) on Pt(111)", "the B step (close-packed, with a triangular microfacet) on Rh(111)", "the B step (close-packed, with a triangular microfacet) on Ru(0001)", "the step along [1-11] on Mo(110)", "the step along [1-11] on W(110)"], "about": "Single points in VASP on PBEsol's structures, each stretched to the method's own bulk lattice, at 0 K and with no reconstruction. The method missed our check of whether guests gather at steps: r²SCAN+rVV10 matched 27 of 29 observations on our usual k-mesh, but so does always guessing steps. The cell's size is the largest numerical error that we found. In PBEsol tests of guests on Cu, Mo and Ru, terraces about 1.5 times as wide moved the binding by 0.01 to 0.12 eV, which is 5 to 40% of those over 0.1 eV."}, {"for": ["the B step (close-packed, with a triangular microfacet) on Al(111)"], "about": "Single points in VASP on PBEsol's structures, each stretched to the method's own bulk lattice, at 0 K and with no reconstruction. The k-mesh is about 1.7 times as dense each way as our usual one. The method missed our check of whether guests gather at steps: r²SCAN+rVV10 matched 27 of 29 observations on our usual k-mesh, but so does always guessing steps. The cell's size is the largest numerical error that we found. In PBEsol tests of guests on Cu, Mo and Ru, terraces about 1.5 times as wide moved the binding by 0.01 to 0.12 eV, which is 5 to 40% of those over 0.1 eV."}, {"for": ["the B step (close-packed, with a triangular microfacet) on fcc Co(111)"], "about": "Single points in VASP on PBEsol's structures, each stretched to the method's own bulk lattice, at 0 K and with no reconstruction. The method missed our check of whether guests gather at steps: r²SCAN+rVV10 matched 27 of 29 observations on our usual k-mesh, but so does always guessing steps. The cell's size is the largest numerical error that we found. In PBEsol tests of guests on Cu, Mo and Ru, terraces about 1.5 times as wide moved the binding by 0.01 to 0.12 eV, which is 5 to 40% of those over 0.1 eV. For cobalt, r²SCAN+rVV10 may be unreliable. Unlike PBEsol, RPBE and the LDA, it puts the fcc crystal below the hcp one in our runs, and its energies of steps on fcc Co(100) are 53 to 71% above PBEsol's."}, {"for": ["the step along [011] on Cu(100)"], "about": "Single points in VASP on PBEsol's structures, each stretched to the method's own bulk lattice, at 0 K and with no reconstruction. The k-mesh is about 1.4 times as dense each way as our usual one. The method missed our check of whether guests gather at steps: r²SCAN+rVV10 matched 27 of 29 observations on our usual k-mesh, but so does always guessing steps. The cell's size is the largest numerical error that we found. In PBEsol tests of guests on Cu, Mo and Ru, terraces about 1.5 times as wide moved the binding by 0.01 to 0.12 eV, which is 5 to 40% of those over 0.1 eV."}], "members": [{"member": "the A step (close-packed, with a square microfacet) on Cu(111)", "r²SCAN+rVV10": 0.19, "PBEsol": 0.17}, {"member": "the A step (close-packed, with a square microfacet) on Ni(111)", "r²SCAN+rVV10": 0.43, "PBEsol": 0.36, "RPBE": 0.43}, {"member": "the A step (close-packed, with a square microfacet) on Ru(0001)", "note": "The single points leave forces of up to 0.44 eV/Å in RPBE, so relaxing further in that method would change the energy more than usual.", "r²SCAN+rVV10": 0.48, "PBEsol": 0.5, "RPBE": 0.46}, {"member": "the B step (close-packed, with a triangular microfacet) on Al(111)", "r²SCAN+rVV10": 0.2, "PBEsol": 0.2}, {"member": "the B step (close-packed, with a triangular microfacet) on Cu(111)"}, {"member": "the B step (close-packed, with a triangular microfacet) on Ir(111)", "note": "The single points leave forces of up to 0.46 eV/Å in RPBE, so relaxing further in that method would change the energy more than usual.", "r²SCAN+rVV10": 0.51, "PBEsol": 0.54, "RPBE": 0.3}, {"member": "the B step (close-packed, with a triangular microfacet) on Ni(111)", "r²SCAN+rVV10": 0.41, "PBEsol": 0.38, "RPBE": 0.38}, {"member": "the B step (close-packed, with a triangular microfacet) on Pt(111)", "note": "This metal is nearly magnetic, and spin wasn't tried, so r²SCAN+rVV10's values may not be of its lowest state.", "r²SCAN+rVV10": 0.27, "PBEsol": 0.31, "RPBE": 0.29}, {"member": "the B step (close-packed, with a triangular microfacet) on Rh(111)", "note": "This metal is nearly magnetic, and spin wasn't tried, so r²SCAN+rVV10's values may not be of its lowest state.", "r²SCAN+rVV10": 0.36, "PBEsol": 0.38, "RPBE": 0.37}, {"member": "the B step (close-packed, with a triangular microfacet) on Ru(0001)", "note": "The single points leave forces of up to 0.44 eV/Å in RPBE, so relaxing further in that method would change the energy more than usual.", "r²SCAN+rVV10": 0.27, "PBEsol": 0.31, "RPBE": 0.28}, {"member": "the B step (close-packed, with a triangular microfacet) on fcc Co(111)", "r²SCAN+rVV10": 0.49, "PBEsol": 0.5, "RPBE": 0.28}, {"member": "the step along [011] on Cu(100)"}, {"member": "the step along [1-11] on Mo(110)", "note": "The single points leave forces of up to 0.42 eV/Å in RPBE, so relaxing further in that method would change the energy more than usual.", "r²SCAN+rVV10": 0.44, "PBEsol": 0.45, "RPBE": 0.3}, {"member": "the step along [1-11] on W(110)", "note": "The single points leave forces of up to 0.44 eV/Å in RPBE, so relaxing further in that method would change the energy more than usual.", "r²SCAN+rVV10": 0.4, "PBEsol": 0.43, "RPBE": 0.26}]}, {"quantity": "the energy in the edge, relative to that in the terrace, in eV", "methods_and_checks": [{"for": ["the A step (close-packed, with a square microfacet) on Cu(111)", "the A step (close-packed, with a square microfacet) on Ni(111)", "the A step (close-packed, with a square microfacet) on Ru(0001)", "the B step (close-packed, with a triangular microfacet) on Cu(111)", "the B step (close-packed, with a triangular microfacet) on Ir(111)", "the B step (close-packed, with a triangular microfacet) on Ni(111)", "the B step (close-packed, with a triangular microfacet) on Pt(111)", "the B step (close-packed, with a triangular microfacet) on Rh(111)", "the B step (close-packed, with a triangular microfacet) on Ru(0001)", "the step along [1-11] on Mo(110)", "the step along [1-11] on W(110)"], "about": "Single points in VASP on PBEsol's structures, each stretched to the method's own bulk lattice, at 0 K and with no reconstruction. The method missed our check of whether guests gather at steps: r²SCAN+rVV10 matched 27 of 29 observations on our usual k-mesh, but so does always guessing steps. The cell's size is the largest numerical error that we found. In PBEsol tests of guests on Cu, Mo and Ru, terraces about 1.5 times as wide moved the binding by 0.01 to 0.12 eV, which is 5 to 40% of those over 0.1 eV."}, {"for": ["the B step (close-packed, with a triangular microfacet) on Al(111)"], "about": "Single points in VASP on PBEsol's structures, each stretched to the method's own bulk lattice, at 0 K and with no reconstruction. The k-mesh is about 1.7 times as dense each way as our usual one. The method missed our check of whether guests gather at steps: r²SCAN+rVV10 matched 27 of 29 observations on our usual k-mesh, but so does always guessing steps. The cell's size is the largest numerical error that we found. In PBEsol tests of guests on Cu, Mo and Ru, terraces about 1.5 times as wide moved the binding by 0.01 to 0.12 eV, which is 5 to 40% of those over 0.1 eV."}, {"for": ["the B step (close-packed, with a triangular microfacet) on fcc Co(111)"], "about": "Single points in VASP on PBEsol's structures, each stretched to the method's own bulk lattice, at 0 K and with no reconstruction. The method missed our check of whether guests gather at steps: r²SCAN+rVV10 matched 27 of 29 observations on our usual k-mesh, but so does always guessing steps. The cell's size is the largest numerical error that we found. In PBEsol tests of guests on Cu, Mo and Ru, terraces about 1.5 times as wide moved the binding by 0.01 to 0.12 eV, which is 5 to 40% of those over 0.1 eV. For cobalt, r²SCAN+rVV10 may be unreliable. Unlike PBEsol, RPBE and the LDA, it puts the fcc crystal below the hcp one in our runs, and its energies of steps on fcc Co(100) are 53 to 71% above PBEsol's."}, {"for": ["the step along [011] on Cu(100)"], "about": "Single points in VASP on PBEsol's structures, each stretched to the method's own bulk lattice, at 0 K and with no reconstruction. The k-mesh is about 1.4 times as dense each way as our usual one. The method missed our check of whether guests gather at steps: r²SCAN+rVV10 matched 27 of 29 observations on our usual k-mesh, but so does always guessing steps. The cell's size is the largest numerical error that we found. In PBEsol tests of guests on Cu, Mo and Ru, terraces about 1.5 times as wide moved the binding by 0.01 to 0.12 eV, which is 5 to 40% of those over 0.1 eV."}], "members": [{"member": "the A step (close-packed, with a square microfacet) on Cu(111)", "r²SCAN+rVV10": -0.19, "PBEsol": -0.17}, {"member": "the A step (close-packed, with a square microfacet) on Ni(111)", "r²SCAN+rVV10": -0.43, "PBEsol": -0.36, "RPBE": -0.37}, {"member": "the A step (close-packed, with a square microfacet) on Ru(0001)", "note": "The single points leave forces of up to 0.44 eV/Å in RPBE, so relaxing further in that method would change the energy more than usual.", "r²SCAN+rVV10": -0.46, "PBEsol": -0.48, "RPBE": -0.47}, {"member": "the B step (close-packed, with a triangular microfacet) on Al(111)", "r²SCAN+rVV10": -0.2, "PBEsol": -0.2}, {"member": "the B step (close-packed, with a triangular microfacet) on Cu(111)"}, {"member": "the B step (close-packed, with a triangular microfacet) on Ir(111)", "note": "The single points leave forces of up to 0.46 eV/Å in RPBE, so relaxing further in that method would change the energy more than usual.", "r²SCAN+rVV10": -0.58, "PBEsol": -0.59, "RPBE": -0.55}, {"member": "the B step (close-packed, with a triangular microfacet) on Ni(111)", "r²SCAN+rVV10": -0.41, "PBEsol": -0.38, "RPBE": -0.39}, {"member": "the B step (close-packed, with a triangular microfacet) on Pt(111)", "note": "This metal is nearly magnetic, and spin wasn't tried, so r²SCAN+rVV10's values may not be of its lowest state.", "r²SCAN+rVV10": -0.27, "PBEsol": -0.31, "RPBE": -0.29}, {"member": "the B step (close-packed, with a triangular microfacet) on Rh(111)", "note": "This metal is nearly magnetic, and spin wasn't tried, so r²SCAN+rVV10's values may not be of its lowest state.", "r²SCAN+rVV10": -0.36, "PBEsol": -0.38, "RPBE": -0.36}, {"member": "the B step (close-packed, with a triangular microfacet) on Ru(0001)", "note": "The single points leave forces of up to 0.44 eV/Å in RPBE, so relaxing further in that method would change the energy more than usual.", "r²SCAN+rVV10": -0.27, "PBEsol": -0.31, "RPBE": -0.31}, {"member": "the B step (close-packed, with a triangular microfacet) on fcc Co(111)", "r²SCAN+rVV10": -0.63, "PBEsol": -0.52, "RPBE": -0.54}, {"member": "the step along [011] on Cu(100)"}, {"member": "the step along [1-11] on Mo(110)", "note": "The single points leave forces of up to 0.42 eV/Å in RPBE, so relaxing further in that method would change the energy more than usual.", "r²SCAN+rVV10": -0.37, "PBEsol": -0.34, "RPBE": -0.36}, {"member": "the step along [1-11] on W(110)", "note": "The single points leave forces of up to 0.44 eV/Å in RPBE, so relaxing further in that method would change the energy more than usual.", "r²SCAN+rVV10": -0.54, "PBEsol": -0.5, "RPBE": -0.51}]}, {"quantity": "the energy in the foot, relative to that in the terrace, in eV", "methods_and_checks": [{"for": ["the A step (close-packed, with a square microfacet) on Cu(111)", "the A step (close-packed, with a square microfacet) on Ni(111)", "the A step (close-packed, with a square microfacet) on Ru(0001)", "the B step (close-packed, with a triangular microfacet) on Cu(111)", "the B step (close-packed, with a triangular microfacet) on Ir(111)", "the B step (close-packed, with a triangular microfacet) on Ni(111)", "the B step (close-packed, with a triangular microfacet) on Pt(111)", "the B step (close-packed, with a triangular microfacet) on Rh(111)", "the B step (close-packed, with a triangular microfacet) on Ru(0001)", "the step along [1-11] on Mo(110)", "the step along [1-11] on W(110)"], "about": "Single points in VASP on PBEsol's structures, each stretched to the method's own bulk lattice, at 0 K and with no reconstruction. The method missed our check of whether guests gather at steps: r²SCAN+rVV10 matched 27 of 29 observations on our usual k-mesh, but so does always guessing steps. The cell's size is the largest numerical error that we found. In PBEsol tests of guests on Cu, Mo and Ru, terraces about 1.5 times as wide moved the binding by 0.01 to 0.12 eV, which is 5 to 40% of those over 0.1 eV."}, {"for": ["the B step (close-packed, with a triangular microfacet) on Al(111)"], "about": "Single points in VASP on PBEsol's structures, each stretched to the method's own bulk lattice, at 0 K and with no reconstruction. The k-mesh is about 1.7 times as dense each way as our usual one. The method missed our check of whether guests gather at steps: r²SCAN+rVV10 matched 27 of 29 observations on our usual k-mesh, but so does always guessing steps. The cell's size is the largest numerical error that we found. In PBEsol tests of guests on Cu, Mo and Ru, terraces about 1.5 times as wide moved the binding by 0.01 to 0.12 eV, which is 5 to 40% of those over 0.1 eV."}, {"for": ["the B step (close-packed, with a triangular microfacet) on fcc Co(111)"], "about": "Single points in VASP on PBEsol's structures, each stretched to the method's own bulk lattice, at 0 K and with no reconstruction. The method missed our check of whether guests gather at steps: r²SCAN+rVV10 matched 27 of 29 observations on our usual k-mesh, but so does always guessing steps. The cell's size is the largest numerical error that we found. In PBEsol tests of guests on Cu, Mo and Ru, terraces about 1.5 times as wide moved the binding by 0.01 to 0.12 eV, which is 5 to 40% of those over 0.1 eV. For cobalt, r²SCAN+rVV10 may be unreliable. Unlike PBEsol, RPBE and the LDA, it puts the fcc crystal below the hcp one in our runs, and its energies of steps on fcc Co(100) are 53 to 71% above PBEsol's."}, {"for": ["the step along [011] on Cu(100)"], "about": "Single points in VASP on PBEsol's structures, each stretched to the method's own bulk lattice, at 0 K and with no reconstruction. The k-mesh is about 1.4 times as dense each way as our usual one. The method missed our check of whether guests gather at steps: r²SCAN+rVV10 matched 27 of 29 observations on our usual k-mesh, but so does always guessing steps. The cell's size is the largest numerical error that we found. In PBEsol tests of guests on Cu, Mo and Ru, terraces about 1.5 times as wide moved the binding by 0.01 to 0.12 eV, which is 5 to 40% of those over 0.1 eV."}], "members": [{"member": "the A step (close-packed, with a square microfacet) on Cu(111)"}, {"member": "the A step (close-packed, with a square microfacet) on Ni(111)", "r²SCAN+rVV10": 0.19}, {"member": "the A step (close-packed, with a square microfacet) on Ru(0001)", "note": "The single points leave forces of up to 0.44 eV/Å in RPBE, so relaxing further in that method would change the energy more than usual.", "r²SCAN+rVV10": 0.52, "PBEsol": 0.52, "RPBE": 0.52}, {"member": "the B step (close-packed, with a triangular microfacet) on Al(111)", "r²SCAN+rVV10": 0.11, "PBEsol": 0.1, "RPBE": 0.13}, {"member": "the B step (close-packed, with a triangular microfacet) on Cu(111)", "r²SCAN+rVV10": 0.32, "PBEsol": 0.28, "RPBE": 0.27}, {"member": "the B step (close-packed, with a triangular microfacet) on Ir(111)", "note": "The single points leave forces of up to 0.46 eV/Å in RPBE, so relaxing further in that method would change the energy more than usual.", "r²SCAN+rVV10": 0.96, "PBEsol": 0.95, "RPBE": 0.95}, {"member": "the B step (close-packed, with a triangular microfacet) on Ni(111)", "r²SCAN+rVV10": 0.7, "PBEsol": 0.7, "RPBE": 0.68}, {"member": "the B step (close-packed, with a triangular microfacet) on Pt(111)", "note": "This metal is nearly magnetic, and spin wasn't tried, so r²SCAN+rVV10's values may not be of its lowest state.", "r²SCAN+rVV10": 0.2, "PBEsol": 0.23, "RPBE": 0.2}, {"member": "the B step (close-packed, with a triangular microfacet) on Rh(111)", "note": "This metal is nearly magnetic, and spin wasn't tried, so r²SCAN+rVV10's values may not be of its lowest state.", "r²SCAN+rVV10": 0.76, "PBEsol": 0.76, "RPBE": 0.74}, {"member": "the B step (close-packed, with a triangular microfacet) on Ru(0001)", "note": "The single points leave forces of up to 0.44 eV/Å in RPBE, so relaxing further in that method would change the energy more than usual.", "r²SCAN+rVV10": 1.21, "PBEsol": 1.17, "RPBE": 1.18}, {"member": "the B step (close-packed, with a triangular microfacet) on fcc Co(111)", "r²SCAN+rVV10": 0.78, "PBEsol": 0.81, "RPBE": 0.8}, {"member": "the step along [011] on Cu(100)", "r²SCAN+rVV10": 0.23, "PBEsol": 0.2, "RPBE": 0.21}, {"member": "the step along [1-11] on Mo(110)", "note": "The single points leave forces of up to 0.42 eV/Å in RPBE, so relaxing further in that method would change the energy more than usual.", "r²SCAN+rVV10": 0.88, "PBEsol": 0.83, "RPBE": 0.87}, {"member": "the step along [1-11] on W(110)", "note": "The single points leave forces of up to 0.44 eV/Å in RPBE, so relaxing further in that method would change the energy more than usual.", "r²SCAN+rVV10": 0.95, "PBEsol": 0.88, "RPBE": 0.92}]}, {"quantity": "the energy added against the step, relative to that in the terrace, in eV", "methods_and_checks": [{"for": ["the A step (close-packed, with a square microfacet) on Cu(111)", "the A step (close-packed, with a square microfacet) on Ni(111)", "the A step (close-packed, with a square microfacet) on Ru(0001)", "the B step (close-packed, with a triangular microfacet) on Cu(111)", "the B step (close-packed, with a triangular microfacet) on Ir(111)", "the B step (close-packed, with a triangular microfacet) on Ni(111)", "the B step (close-packed, with a triangular microfacet) on Pt(111)", "the B step (close-packed, with a triangular microfacet) on Rh(111)", "the B step (close-packed, with a triangular microfacet) on Ru(0001)", "the step along [1-11] on Mo(110)", "the step along [1-11] on W(110)"], "about": "Single points in VASP on PBEsol's structures, each stretched to the method's own bulk lattice, at 0 K and with no reconstruction. The method missed our check of whether guests gather at steps: r²SCAN+rVV10 matched 27 of 29 observations on our usual k-mesh, but so does always guessing steps. The cell's size is the largest numerical error that we found. In PBEsol tests of guests on Cu, Mo and Ru, terraces about 1.5 times as wide moved the binding by 0.01 to 0.12 eV, which is 5 to 40% of those over 0.1 eV."}, {"for": ["the B step (close-packed, with a triangular microfacet) on Al(111)"], "about": "Single points in VASP on PBEsol's structures, each stretched to the method's own bulk lattice, at 0 K and with no reconstruction. The k-mesh is about 1.7 times as dense each way as our usual one. The method missed our check of whether guests gather at steps: r²SCAN+rVV10 matched 27 of 29 observations on our usual k-mesh, but so does always guessing steps. The cell's size is the largest numerical error that we found. In PBEsol tests of guests on Cu, Mo and Ru, terraces about 1.5 times as wide moved the binding by 0.01 to 0.12 eV, which is 5 to 40% of those over 0.1 eV."}, {"for": ["the B step (close-packed, with a triangular microfacet) on fcc Co(111)"], "about": "Single points in VASP on PBEsol's structures, each stretched to the method's own bulk lattice, at 0 K and with no reconstruction. The method missed our check of whether guests gather at steps: r²SCAN+rVV10 matched 27 of 29 observations on our usual k-mesh, but so does always guessing steps. The cell's size is the largest numerical error that we found. In PBEsol tests of guests on Cu, Mo and Ru, terraces about 1.5 times as wide moved the binding by 0.01 to 0.12 eV, which is 5 to 40% of those over 0.1 eV. For cobalt, r²SCAN+rVV10 may be unreliable. Unlike PBEsol, RPBE and the LDA, it puts the fcc crystal below the hcp one in our runs, and its energies of steps on fcc Co(100) are 53 to 71% above PBEsol's."}, {"for": ["the step along [011] on Cu(100)"], "about": "Single points in VASP on PBEsol's structures, each stretched to the method's own bulk lattice, at 0 K and with no reconstruction. The k-mesh is about 1.4 times as dense each way as our usual one. The method missed our check of whether guests gather at steps: r²SCAN+rVV10 matched 27 of 29 observations on our usual k-mesh, but so does always guessing steps. The cell's size is the largest numerical error that we found. In PBEsol tests of guests on Cu, Mo and Ru, terraces about 1.5 times as wide moved the binding by 0.01 to 0.12 eV, which is 5 to 40% of those over 0.1 eV."}], "members": [{"member": "the A step (close-packed, with a square microfacet) on Cu(111)", "RPBE": -0.14}, {"member": "the A step (close-packed, with a square microfacet) on Ni(111)", "r²SCAN+rVV10": -0.43, "PBEsol": -0.34, "RPBE": -0.43}, {"member": "the A step (close-packed, with a square microfacet) on Ru(0001)", "note": "The single points leave forces of up to 0.44 eV/Å in RPBE, so relaxing further in that method would change the energy more than usual.", "r²SCAN+rVV10": -0.48, "PBEsol": -0.5, "RPBE": -0.58}, {"member": "the B step (close-packed, with a triangular microfacet) on Al(111)"}, {"member": "the B step (close-packed, with a triangular microfacet) on Cu(111)"}, {"member": "the B step (close-packed, with a triangular microfacet) on Ir(111)", "note": "The single points leave forces of up to 0.46 eV/Å in RPBE, so relaxing further in that method would change the energy more than usual.", "r²SCAN+rVV10": -0.58, "PBEsol": -0.59, "RPBE": -0.63}, {"member": "the B step (close-packed, with a triangular microfacet) on Ni(111)", "r²SCAN+rVV10": -0.33, "PBEsol": -0.28, "RPBE": -0.37}, {"member": "the B step (close-packed, with a triangular microfacet) on Pt(111)", "note": "This metal is nearly magnetic, and spin wasn't tried, so r²SCAN+rVV10's values may not be of its lowest state.", "r²SCAN+rVV10": -0.19, "PBEsol": -0.22, "RPBE": -0.26}, {"member": "the B step (close-packed, with a triangular microfacet) on Rh(111)", "note": "This metal is nearly magnetic, and spin wasn't tried, so r²SCAN+rVV10's values may not be of its lowest state.", "r²SCAN+rVV10": -0.29, "PBEsol": -0.31, "RPBE": -0.37}, {"member": "the B step (close-packed, with a triangular microfacet) on Ru(0001)", "note": "The single points leave forces of up to 0.44 eV/Å in RPBE, so relaxing further in that method would change the energy more than usual.", "r²SCAN+rVV10": -0.27, "PBEsol": -0.3, "RPBE": -0.4}, {"member": "the B step (close-packed, with a triangular microfacet) on fcc Co(111)", "r²SCAN+rVV10": -0.56, "PBEsol": -0.49, "RPBE": -0.6}, {"member": "the step along [011] on Cu(100)", "PBEsol": 0.11}, {"member": "the step along [1-11] on Mo(110)", "note": "The single points leave forces of up to 0.42 eV/Å in RPBE, so relaxing further in that method would change the energy more than usual.", "r²SCAN+rVV10": -0.54, "PBEsol": -0.49, "RPBE": -0.6}, {"member": "the step along [1-11] on W(110)", "note": "The single points leave forces of up to 0.44 eV/Å in RPBE, so relaxing further in that method would change the energy more than usual.", "r²SCAN+rVV10": -0.95, "PBEsol": -0.86, "RPBE": -0.98}]}, {"quantity": "the energy added on the terrace, relative to that in the terrace, in eV", "methods_and_checks": [{"for": ["the A step (close-packed, with a square microfacet) on Cu(111)", "the A step (close-packed, with a square microfacet) on Ni(111)", "the A step (close-packed, with a square microfacet) on Ru(0001)", "the B step (close-packed, with a triangular microfacet) on Cu(111)", "the B step (close-packed, with a triangular microfacet) on Ir(111)", "the B step (close-packed, with a triangular microfacet) on Ni(111)", "the B step (close-packed, with a triangular microfacet) on Pt(111)", "the B step (close-packed, with a triangular microfacet) on Rh(111)", "the B step (close-packed, with a triangular microfacet) on Ru(0001)", "the step along [1-11] on Mo(110)", "the step along [1-11] on W(110)"], "about": "Single points in VASP on PBEsol's structures, each stretched to the method's own bulk lattice, at 0 K and with no reconstruction. The method missed our check of whether guests gather at steps: r²SCAN+rVV10 matched 27 of 29 observations on our usual k-mesh, but so does always guessing steps. The cell's size is the largest numerical error that we found. In PBEsol tests of guests on Cu, Mo and Ru, terraces about 1.5 times as wide moved the binding by 0.01 to 0.12 eV, which is 5 to 40% of those over 0.1 eV."}, {"for": ["the B step (close-packed, with a triangular microfacet) on Al(111)"], "about": "Single points in VASP on PBEsol's structures, each stretched to the method's own bulk lattice, at 0 K and with no reconstruction. The k-mesh is about 1.7 times as dense each way as our usual one. The method missed our check of whether guests gather at steps: r²SCAN+rVV10 matched 27 of 29 observations on our usual k-mesh, but so does always guessing steps. The cell's size is the largest numerical error that we found. In PBEsol tests of guests on Cu, Mo and Ru, terraces about 1.5 times as wide moved the binding by 0.01 to 0.12 eV, which is 5 to 40% of those over 0.1 eV."}, {"for": ["the B step (close-packed, with a triangular microfacet) on fcc Co(111)"], "about": "Single points in VASP on PBEsol's structures, each stretched to the method's own bulk lattice, at 0 K and with no reconstruction. The method missed our check of whether guests gather at steps: r²SCAN+rVV10 matched 27 of 29 observations on our usual k-mesh, but so does always guessing steps. The cell's size is the largest numerical error that we found. In PBEsol tests of guests on Cu, Mo and Ru, terraces about 1.5 times as wide moved the binding by 0.01 to 0.12 eV, which is 5 to 40% of those over 0.1 eV. For cobalt, r²SCAN+rVV10 may be unreliable. Unlike PBEsol, RPBE and the LDA, it puts the fcc crystal below the hcp one in our runs, and its energies of steps on fcc Co(100) are 53 to 71% above PBEsol's."}, {"for": ["the step along [011] on Cu(100)"], "about": "Single points in VASP on PBEsol's structures, each stretched to the method's own bulk lattice, at 0 K and with no reconstruction. The k-mesh is about 1.4 times as dense each way as our usual one. The method missed our check of whether guests gather at steps: r²SCAN+rVV10 matched 27 of 29 observations on our usual k-mesh, but so does always guessing steps. The cell's size is the largest numerical error that we found. In PBEsol tests of guests on Cu, Mo and Ru, terraces about 1.5 times as wide moved the binding by 0.01 to 0.12 eV, which is 5 to 40% of those over 0.1 eV."}], "members": [{"member": "the A step (close-packed, with a square microfacet) on Cu(111)", "r²SCAN+rVV10": 0.43, "PBEsol": 0.5, "RPBE": 0.21}, {"member": "the A step (close-packed, with a square microfacet) on Ni(111)", "r²SCAN+rVV10": 0.17, "PBEsol": 0.29, "RPBE": 0.0}, {"member": "the A step (close-packed, with a square microfacet) on Ru(0001)", "note": "The single points leave forces of up to 0.44 eV/Å in RPBE, so relaxing further in that method would change the energy more than usual.", "RPBE": -0.11}, {"member": "the B step (close-packed, with a triangular microfacet) on Al(111)", "r²SCAN+rVV10": 0.86, "PBEsol": 0.83, "RPBE": 0.48}, {"member": "the B step (close-packed, with a triangular microfacet) on Cu(111)", "r²SCAN+rVV10": 0.49, "PBEsol": 0.56}, {"member": "the B step (close-packed, with a triangular microfacet) on Ir(111)", "note": "The single points leave forces of up to 0.46 eV/Å in RPBE, so relaxing further in that method would change the energy more than usual.", "RPBE": -0.33}, {"member": "the B step (close-packed, with a triangular microfacet) on Ni(111)", "r²SCAN+rVV10": 0.15, "PBEsol": 0.28}, {"member": "the B step (close-packed, with a triangular microfacet) on Pt(111)", "note": "This metal is nearly magnetic, and spin wasn't tried, so r²SCAN+rVV10's values may not be of its lowest state.", "r²SCAN+rVV10": 0.32, "PBEsol": 0.32}, {"member": "the B step (close-packed, with a triangular microfacet) on Rh(111)", "note": "This metal is nearly magnetic, and spin wasn't tried, so r²SCAN+rVV10's values may not be of its lowest state.", "r²SCAN+rVV10": 0.28, "PBEsol": 0.27, "RPBE": 0.0}, {"member": "the B step (close-packed, with a triangular microfacet) on Ru(0001)", "note": "The single points leave forces of up to 0.44 eV/Å in RPBE, so relaxing further in that method would change the energy more than usual.", "RPBE": -0.11}, {"member": "the B step (close-packed, with a triangular microfacet) on fcc Co(111)", "r²SCAN+rVV10": -0.14, "PBEsol": -0.02, "RPBE": -0.32}, {"member": "the step along [011] on Cu(100)", "r²SCAN+rVV10": 0.51, "PBEsol": 0.54, "RPBE": 0.31}, {"member": "the step along [1-11] on Mo(110)", "note": "The single points leave forces of up to 0.42 eV/Å in RPBE, so relaxing further in that method would change the energy more than usual.", "r²SCAN+rVV10": -0.11, "RPBE": -0.3}, {"member": "the step along [1-11] on W(110)", "note": "The single points leave forces of up to 0.44 eV/Å in RPBE, so relaxing further in that method would change the energy more than usual.", "r²SCAN+rVV10": -0.56, "PBEsol": -0.43, "RPBE": -0.71}]}]}